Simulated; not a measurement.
{"formula": "CaBi3Ru4O14", "space_group": "C2", "property": "orbital make-up of the electronic states", "method": {"name": "r²SCAN, with Löwdin's projections of the states", "program": "our DFT code", "known_error": "In our tests on 61 crystals, our DFT code and VASP agreed within 0.05 eV on a centre and 1 point on a share nine times in ten, but another choice of orbitals often changes a share by 10 to 60% of itself, and typically moves a centre by 0.1 eV, or by 0.3 for an early metal's d and 0.7 for a metal's p."}, "notes": ["Our DFT code projects the states on free atoms' orbitals, made orthogonal by Löwdin's method, and our own script averages over energy, so counts and shares are approximate.", "A shell's centre is the mean energy of the middle 80% of its filled states, over all its element's atoms, and its marks are the means around their 10% and 90% points. Its count includes its share of the bonds, so a formally empty shell has one too.", "What a shell has below the lowest energy that is counted, as in the 2s bands of N, O and F, is left out, so its count can be short.", "Energies are from the Fermi level, and states are counted down to −12 eV, or −17 for Bi 6s. A shell may have gaps between its marks, so its centre is a mean and needn't be a level. Weight in a distant band can pull a mark far out, and the centre too.", "Densities of states are of both spins, and are converged to about 5%, except beside narrow peaks and in dips. Those at the Fermi level are averaged over about 0.1 eV, so beside a steep edge they take in its tail.", "The rest of the states lies in shells that aren't named, such as most elements' outer s, or in no orbital, as between the atoms. Most metals' empty p shells aren't projected on, so their neighbours' counts and shares take in part of that weight.", "The empty d shell of Ca is projected on for the shares, and not for the counts.", "The d shell of Ca is wide enough to take in part of the neighbours' states, so its weight at the Fermi level can be too high.", "These states are calculated without spin–orbit coupling, which would split Bi 6p.", "The remaining notes are on the crystal's structure and ground state.", "Without a U, r²SCAN can turn an insulating oxide or halide with moments into a metal.", "The magnetic orders were compared without spin–orbit coupling, which is strong on Ru, and can change which is lowest.", "r²SCAN can give a metal moments that are too large, or that the real one lacks, and can choose the wrong order."], "caution": "The crystal's structure or ground state is in some doubt; see the notes after the results.", "values": {"filled_shells": {"Bi 6s": {"electrons_per_atom": 1.8, "centre_eV": -9.38, "lower_mark_eV": -11.2, "upper_mark_eV": -2.0}, "Bi 6p": {"electrons_per_atom": 1.3, "centre_eV": -5.04, "lower_mark_eV": -7.1, "upper_mark_eV": -1.2}, "Ru 4d": {"electrons_per_atom": 5.8, "centre_eV": -3.7, "lower_mark_eV": -7.2, "upper_mark_eV": -0.5}, "O 2p": {"electrons_per_atom": 4.9, "centre_eV": -4.37, "lower_mark_eV": -7.0, "upper_mark_eV": -2.0}}, "states_at_the_fermi_level_per_eV_per_atom": 0.21, "mean_states_per_eV_per_atom_in_ranges_from_the_fermi_level": {"−1.5 to 0 eV": 0.43, "−0.3 to 0 eV": 0.33, "0 to 0.3 eV": 0.22, "0 to 1.5 eV": 0.27}, "shares_at_the_fermi_level_percent": {"Ru 4d": 67, "O 2p": 23, "Bi 6p": 6, "Bi 6s": 1, "the rest": 1}, "states_at_the_fermi_level_per_eV_per_atom_of_its_element": {"Ca 3d": 0.007, "Bi 6s": 0.021, "Bi 6p": 0.098, "Ru 4d": 0.79, "O 2p": 0.079}}, "structure": {"cell": {"a": 12.572, "b": 7.291, "c": 7.257, "beta": 125.1}, "sites": [["Ca", "2a", 0, 0, 0], ["Bi", "2b", 0, 0.9947, 0.5], ["Bi", "4c", 0.2415, 0.2641, 0.9897], ["Ru", "2a", 0, 0.5051, 0], ["Ru", "2b", 0, 0.5045, 0.5], ["Ru", "4c", 0.2496, 0.7546, 0.4991], ["O", "4c", 0.0773, 0.5009, 0.8264], ["O", "4c", 0.1234, 0.7057, 0.5739], ["O", "4c", 0.1238, 0.0066, 0.8774], ["O", "4c", 0.1255, 0.3056, 0.5788], ["O", "4c", 0.1281, 0.7007, 0.1776], ["O", "4c", 0.1288, 0.3086, 0.1762], ["O", "4c", 0.1715, 0.0045, 0.4258]], "relaxed_in": "r²SCAN", "starting_structure": "a guess, made by putting other elements into another crystal's structure, and relaxing or resizing it with learned potentials"}, "ground_state": {"method": "r²SCAN", "program": "our DFT code", "energy_above_hull_meV_per_atom": 0, "magnetic_order": "ferrimagnetic", "kind_of_order_is_decided_in_this_method": false}, "notes_on_the_results": {"notes": ["Within 1.5 eV of the Fermi level the density of states, per eV and atom and averaged over about 0.1 eV, is highest (0.72) at −1.30 eV. It stays above half of that from −1.53 to −0.93 eV, which reaches beyond those 1.5 eV. Within 1.5 eV of the Fermi level it is lowest (0.023) at the upper end of that range.", "The remaining notes are on the crystal's structure and ground state.", "The crystal's relaxation began in space group P1 with 22 atoms in the primitive cell, and ended within 0.03 Å of the higher symmetry of space group C2.", "The magnetic order is undecided, since the lowest states are too close to rank with confidence."]}, "run_times": {"this_property": ["Our DFT code, r²SCAN single point with density of states, 2 runs (22 atoms, 6×6×6 k-mesh, 11×11×11 k-mesh for the density of states, spin-polarised): 9.5 to 11 min each on 16 vCPUs (AMD EPYC).", "Of these, the runs added for the analysis of the shells (methods run: r²SCAN) used 2.5 vCPU-hours.", "Of these, the runs added for the analysis of the Fermi level (methods run: r²SCAN) used 3.0 vCPU-hours.", "A calculation may also rest on runs that weren't added for it."]}}